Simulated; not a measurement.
{"film": "amorphous In–Ga–Zn oxide (In:Ga:Zn = 1:4:1)", "defect": "an added N₂ molecule", "method": "Plane-wave PAW DFT in our DFT code, at the one k-point (¼, ¼, ¼) and at the film's own fixed lattice. r²SCAN found the structures, with the middle of a smooth cutoff at 330 eV in the searches and then at 540 eV. HSE06, DD-PBE0 and HISS are single points at those structures, at 510 eV. DD-PBE0 has 1/ε∞ = 0.294 of exact exchange, by the film's calculated ε∞, and HISS is a double range-separated hybrid. An even number of electrons was relaxed without spin, and then tested for a lower magnetic state in r²SCAN, but not in the hybrids. \"HSE06, relaxed\" is no single point, but has each structure converged again in HSE06. At each charge DFT relaxed starting structures about the site. Where a first round of those gave a form of the wanted sort, with an even number of electrons, a learned potential proposed more. The lowest form of that sort was taken, which needn't be the lowest in the cell. Where hops were searched, it then settled, step by step, into any lower minimum that it reaches with its charge kept, either over less than 0.2 eV or, if that minimum is no hop away, by a way no higher than its lowest hop. The film wasn't annealed about it. Only whole, neutral N₂ was searched. The first starts lay within about 3.5 Å of the chosen O, and were followed wherever they relaxed to. No dispersion correction was added, which would lower a molecule's energy in the film. Its turning and rattling are treated as harmonic vibrations, which is crude in a wide void. A formation energy counts from the free molecule at rest. A site that has no such form, as one that traps nothing, has no value. Two sites that lead to one form count once. Each quantity is over the sites that have it in all the methods shown, if there are at least four, and a method that lacks over a fifth of its sites isn't shown. Any groups are by the metals about the defect's anion, or for a level or a filling about the O that was taken out.", "film's_making": "The film is modelled by 8 cubic, periodic and stoichiometric cells of 174 atoms, with no surface and no hydrogen of their own. A learned potential cooled each from a melt, at 10 K/ps from 1,900 to 700 K, at no pressure. r²SCAN relaxed the cells to zero pressure, though a cube keeps a shear stress of about 1 GPa, and aged them: it put a vacancy (neutral, and +2) or a proton at each O, or a hydride beside each metal atom, relaxed, undid that and relaxed again, and kept any form that was over 0.04 eV lower with no O–O or metal–metal bond. A wider search can still find lower ones. A sputtered or ALD film isn't made so, and its structure may differ.", "known_errors": {"levels": "At 30 sites of ten such defects in three compositions, r²SCAN's search was repeated with up to twice the starts and other random shakes. Of their 55 forms, 51 kept their energy within 0.05 eV. The other four differed by 0.3 to 0.5 eV (20 to 35% of r²SCAN's mean gap), two each way, so a search can miss a lower form. In cells four times as large, relaxed again in r²SCAN at the lower cutoff and with no new search, 55 formation energies moved by 0.13 eV, and 39 levels by 0.12 (root mean squares; both about 9% of that gap). Those of charged added O, of two holes and of two trapped electrons moved by up to 0.5. At the same structures, 16 r²SCAN levels differed in VASP by 0.04 eV, and 47 formation energies by 0.08 (root mean squares; 3 and 6% of that gap)."}, "lab_check": {"levels": "No energy or level of this defect in an amorphous film was compared with a measurement, so those and their trends with composition are unchecked."}, "density_g/cm³": 5.53, "sites": "8 in 8 cells, each an O that was chosen beside its cell's widest void", "of_which_had_their_hops_searched,_and_so_could_settle_lower": 8, "mean_gap_eV": {"r²SCAN": 1.81, "HSE06": 2.97, "DD-PBE0": 4.12, "HISS": 3.92, "HSE06, relaxed": 3.02}, "the formation energy at charge 0, in eV": {"sites": 7, "mean": {"r²SCAN": 1.07, "HSE06": 1.45, "DD-PBE0": 1.41, "HISS": 1.32, "HSE06, relaxed": 1.45}, "standard_deviation": {"r²SCAN": 0.44, "HSE06": 0.48, "DD-PBE0": 0.49, "HISS": 0.52, "HSE06, relaxed": 0.48}, "least": {"r²SCAN": 0.42, "HSE06": 0.72, "DD-PBE0": 0.68, "HISS": 0.58, "HSE06, relaxed": 0.72}, "most": {"r²SCAN": 1.54, "HSE06": 1.99, "DD-PBE0": 1.96, "HISS": 1.93, "HSE06, relaxed": 2.0}}}